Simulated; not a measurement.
{"material": "Fm-3m PbTe(100) on P6₃/mmc BaAgP(10-10)", "family": "junctions of semiconductors and insulators", "design": {"substrate": "BaAgP", "film": "PbTe", "fit": 1}, "method": "One abrupt interface between two stoichiometric slabs in vacuum, at 0 K, with the film strained to the substrate. Indices are on the axes of each space group's standard setting. Each crystal was relaxed beforehand in r²SCAN+rVV10 in VASP. The learned potential PET-MAD ranked its faces and endings, and with D3 chose the arrangement, and but for magnetic metals and some other magnets set the film's thinning and inner displacements and each slab's far face, which DFT holds as they are. r²SCAN+rVV10 in our DFT code (PAW, 480 eV, dipole correction) relaxed up to 6 Å on each side of the interface, and the same atoms of each slab alone, for up to three pairs of endings. The values are those of the pair with the highest work of separation less the cost of its two cuts, which is the potential's less what the bare slabs gain in DFT. Band edges are those of the unstrained bulk crystals in HSE06, plus any spin–orbit shift, lined up by the atoms' potentials in each slab's middle, and followed to the interface along any field there. The spin–orbit shifts of PbTe are HSE06's own, on that build. They're how far the whole zone's edges move, against the mean potential, when the coupling is turned on. The spin–orbit shifts of BaAgP are from r²SCAN in VASP.", "check_against_measurements": {"summary": "The valence offsets were compared with published measurements on 103 pairs, whatever face was measured, and the conduction offsets on 40, many of them derived from measured gaps. They were 0.91 and 0.93 eV off (root mean square). Half of the valence offsets were within 0.38 eV, but 19 missed by over 1 eV, and the worst by 3.9 eV. Sorted afterwards, those with a face that is said to be made neutral by a partly filled plane, or with a warning of a field, did no better than predicting no change, and those with a gap of over 6 eV were about 1.2 eV off. The work and the dipole are unchecked. About a fifth of the library was added after this comparison: most of its magnets, ordered alloys and semimetals, every crystal of over 24 atoms, and those with Pr, Nd or a noble gas.", "properties": {"valence offset": {"bar": "missed, with a mean error in a change of 0.92 eV, against a bar of 0.35 and 1.76 for predicting no change", "least_change_taken_as_resolved": "0.95 eV"}, "conduction offset": {"bar": "missed, with a mean error in a change of 0.70 eV, against a bar of 0.35 and 1.42 for predicting no change", "least_change_taken_as_resolved": "0.95 eV"}}}, "known_limit": "Our DFT code often warns that a k-mesh, which is shifted off Γ, lacks the crystal's symmetry. For 107 bulk crystals with that warning, the HSE06 gaps were within 0.1 eV of VASP's. Its effect on the slabs is untested.", "warnings": ["Nothing tests how far the two crystals would react in time, or whether this interface could be grown. Other faces, endings or oxygen contents can give very different values."], "caution": "Some of these results are doubtful; see the notes after them.", "substrate": {"formula": "BaAgP", "space_group": "P6_3/mmc", "lattice_lengths_A": [4.484, 4.484, 8.865], "face": "(10-10)", "cells_in_the_ending": 1, "outer_planes_before_relaxing": "Ag, P at 1.3 Å, Ba₂ at 2.6 Å", "on_the_relaxed_bare_face": "each element's outermost atom lies at a depth of 0.0 Å for Ag, 0.9 Å for P and 2.2 Å for Ba", "hse06_gap_eV": 0.73, "r2scan_rvv10_gap_without_spin_orbit_coupling_eV": 0.39, "spin_orbit_coupling_included": true, "bare_ionisation_energy_eV": 3.65, "bare_electron_affinity_eV": 2.92}, "film": {"formula": "PbTe", "space_group": "Fm-3m", "lattice_lengths_A": [6.508, 6.508, 6.508], "face": "(100)", "cells_in_the_ending": 1, "outer_planes_before_relaxing": "PbTe, PbTe at 3.3 Å", "on_the_relaxed_bare_face": "each element's outermost atom lies at a depth of 0.0 Å for Te and 0.3 Å for Pb", "note": "The lattice lengths are the unstrained crystal's, and the bare levels the strained film's.", "hse06_gap_eV": 0.2, "r2scan_rvv10_gap_without_spin_orbit_coupling_eV": 1.03, "spin_orbit_coupling_included": true, "bare_ionisation_energy_eV": 4.64, "bare_electron_affinity_eV": 4.44}, "fit": "2 cells of PbTe(100) on 1 of BaAgP(10-10), with [011] along [1-210], in 39.7 Å² and 64 atoms; the film is strained by −2.6% and −3.7% in the plane and +0.2% along its normal", "values": {"valence_offset_eV": null, "conduction_offset_eV": null, "work_of_separation_J_per_m2": 0.72, "shortest_distance_across_A": 2.77, "interface_dipole_eV": null, "alignment": null}, "standard_errors": {"valence_offset_eV": null, "conduction_offset_eV": null, "interface_dipole_eV": null}, "definitions": {"valence_offset_eV": "The film's valence edge less the substrate's.", "conduction_offset_eV": "The film's conduction edge less the substrate's.", "work_of_separation_J_per_m2": "The energy to part the interface into two relaxed slabs, with the film still strained.", "shortest_distance_across_A": "The shortest distance between an atom of the substrate and one of the film.", "interface_dipole_eV": "How far joining raises the film's levels against the substrate's, from where a common vacuum level puts them.", "standard_errors": "Rough allowances for tied endings, a field in a slab, charge in r²SCAN's bands or a semimetal's gap on the k-mesh. They aren't statistical, and leave out the method's own error."}, "search": ["the learned potential PET-MAD, with D3's dispersion, relaxed 32 placings, and has a work of separation of 0.80 J/m² for this one", "BaAgP ends, before relaxing and in one cell of its face, in Ag, P at 1.3 Å, Ba₂ at 2.6 Å", "PbTe ends, before relaxing and in one cell of its face, in PbTe, PbTe at 3.3 Å"], "other_endings": [], "bonding": "shortest distance across 2.77 Å (Te–Ag, the film's atom first); contacts within 1.17 times their covalent radii and 0.7 Å of both atoms' shortest: Te–Ag 2.5 per nm² at 2.77 Å, Pb–P 2.5 per nm² at 2.86 Å, Pb–Ag 5.0 per nm² at 3.22 Å, Te–Ba 5.0 per nm² at 3.49–3.84 Å", "structure": {"cell_A": [[4.484, 0.0, 0.0], [0.0, 8.865, 0.0], [0.0, 0.0, 60.48]], "symbols": "Ag P Ba Ba Ag P Ag P Ba Ba Ag P Ag P Ba Ba Ag P Ag P Ba Ba Ag P Ag P Ba Ba Ag P Ag P Ba Ba P Ag Pb Te Pb Te Pb Te Pb Te Pb Te Pb Te Pb Te Pb Te Pb Te Pb Te Pb Te Pb Te Pb Te Pb Te", "substrate_atoms": 36, "positions_from_the_learned_potential_A": [[2.24, 6.65, 7.17], [0.0, 6.65, 8.13], [2.25, 0.03, 9.45], [2.24, 4.4, 9.45], [4.48, 6.65, 10.71], [0.0, 2.22, 10.67], [2.25, 2.22, 12.02], [2.24, 6.65, 11.98], [0.0, 0.0, 13.3], [0.0, 4.43, 13.3], [2.24, 6.65, 14.6], [2.24, 2.22, 14.6], [0.0, 2.22, 15.89], [0.0, 6.65, 15.89], [2.24, 0.0, 17.18], [2.24, 4.43, 17.18], [4.48, 6.65, 18.48], [4.48, 2.22, 18.48], [2.24, 2.22, 19.77], [2.24, 6.65, 19.77], [0.0, 0.0, 21.07], [0.0, 4.43, 21.07], [2.24, 6.65, 22.36], [2.24, 2.22, 22.36], [0.0, 2.22, 23.66], [0.0, 6.65, 23.66], [2.24, 0.0, 24.95], [2.24, 4.43, 24.95], [0.0, 6.67, 26.23], [4.48, 2.19, 26.27], [2.24, 2.18, 27.52], [2.24, 6.7, 27.5], [4.47, 8.61, 29.0], [0.0, 4.47, 28.8], [2.24, 2.35, 30.08], [0.01, 2.08, 31.2], [2.25, 3.57, 53.1], [0.0, 1.35, 53.31], [4.48, 1.35, 50.15], [2.23, 3.57, 50.0], [2.24, 3.57, 46.74], [4.48, 1.35, 46.74], [4.48, 1.35, 43.48], [2.24, 3.57, 43.48], [2.24, 3.57, 40.22], [4.48, 1.35, 40.22], [4.48, 1.43, 37.02], [2.24, 3.59, 36.99], [2.24, 4.01, 32.43], [4.48, 1.37, 33.88], [2.25, 8.01, 53.1], [0.0, 5.79, 53.31], [4.48, 5.79, 50.15], [2.23, 8.0, 50.0], [2.24, 8.0, 46.74], [4.48, 5.79, 46.74], [4.48, 5.79, 43.48], [2.24, 8.0, 43.48], [2.24, 8.0, 40.22], [4.48, 5.79, 40.22], [4.48, 5.76, 37.1], [2.24, 8.0, 36.93], [2.23, 8.15, 33.76], [0.0, 6.13, 31.82]], "relaxed_positions_A": [[2.24, 6.65, 7.17], [0.0, 6.65, 8.13], [2.25, 0.03, 9.45], [2.24, 4.4, 9.45], [4.48, 6.65, 10.71], [0.0, 2.22, 10.67], [2.25, 2.22, 12.02], [2.24, 6.65, 11.98], [0.0, 0.0, 13.3], [0.0, 4.43, 13.3], [2.24, 6.65, 14.6], [2.24, 2.22, 14.6], [0.0, 2.22, 15.89], [0.0, 6.65, 15.89], [2.24, 0.0, 17.18], [2.24, 4.43, 17.18], [4.48, 6.65, 18.48], [4.48, 2.22, 18.48], [2.24, 2.22, 19.77], [2.24, 6.65, 19.77], [0.0, 0.0, 21.07], [0.0, 4.43, 21.07], [2.24, 6.65, 22.36], [2.24, 2.22, 22.36], [0.0, 2.22, 23.66], [0.0, 6.65, 23.66], [2.24, 0.0, 24.95], [2.24, 4.43, 24.95], [-0.0, 6.67, 26.22], [4.48, 2.17, 26.3], [2.24, 2.21, 27.53], [2.24, 6.7, 27.51], [4.48, 8.63, 28.94], [0.0, 4.52, 28.82], [2.24, 2.38, 30.1], [0.0, 2.1, 31.17], [2.25, 3.57, 53.05], [0.01, 1.35, 53.26], [4.48, 1.35, 50.1], [2.24, 3.56, 49.95], [2.24, 3.56, 46.69], [4.48, 1.35, 46.69], [4.48, 1.35, 43.43], [2.24, 3.56, 43.43], [2.24, 3.56, 40.17], [4.48, 1.35, 40.17], [4.49, 1.41, 36.96], [2.24, 3.58, 36.93], [2.24, 4.01, 32.46], [4.48, 1.42, 33.85], [2.25, 8.0, 53.05], [0.01, 5.78, 53.26], [4.48, 5.78, 50.1], [2.24, 7.99, 49.95], [2.24, 8.0, 46.69], [4.48, 5.78, 46.69], [4.48, 5.78, 43.43], [2.24, 8.0, 43.43], [2.24, 8.0, 40.17], [4.48, 5.78, 40.17], [4.49, 5.74, 37.08], [2.24, 7.98, 36.89], [2.24, 8.17, 33.72], [0.0, 6.18, 31.89]], "largest_force_eV_per_A": 0.025}, "notes_on_the_results": {"warnings": ["Spin–orbit coupling may close or invert PbTe's gap, so its edges may be out by a few tenths of an eV.", "The joined cell has rearranged, moving an atom of Te in PbTe by 1.8 Å, and another search could end elsewhere.", "The comparison with measurements had no search of the whole zone, and took every spin–orbit shift from r²SCAN, so it doesn't test how the edges of PbTe are found here."], "why_null": "Values of valence_offset_eV, conduction_offset_eV, interface_dipole_eV and alignment that aren't known to be sound are left out."}, "run_times": ["structure search with the learned potential PET-MAD and D3 (64 atoms): 64 s on 16 vCPUs (AMD EPYC).", "r²SCAN+rVV10 potentials and edges of a bulk crystal in our DFT code, 2 runs (2 to 6 atoms): 8 s each on 16 vCPUs (AMD EPYC, Intel Xeon).", "HSE06 band edges of a bulk crystal in our DFT code, 2 runs (2 to 6 atoms): 7 to 8 s each on 16 vCPUs (AMD EPYC).", "r²SCAN+rVV10 relaxation of a slab in our DFT code, 3 runs (28 to 64 atoms): 32 to 306 s each on 16 vCPUs (AMD EPYC, Intel Xeon).", "r²SCAN+rVV10 single point of a slab in our DFT code, 3 runs (28 to 64 atoms): 28 to 144 s each on 16 vCPUs (Intel Xeon).", "HSE06 band edges of BaAgP, at listed points and over the zone, in our DFT code (6 atoms): 13 s on 16 vCPUs (AMD EPYC).", "HSE06 band edges of PbTe, at listed points and over the zone, in our DFT code (2 atoms): 8 s on 16 vCPUs (AMD EPYC).", "HSE06 band edges of PbTe over the zone, without and with spin–orbit coupling, each started from r²SCAN, in our DFT code (2 atoms): 23 s on 16 vCPUs (Intel Xeon)."]}